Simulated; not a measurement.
{"series": "added HX (10.2 per nm², or 2 for each (1×1) cell of the unreconstructed face), on bare α-Al₂O₃(0001)", "what_changes": "the halogen X", "about": "These values are gathered from the members' own records, and the series may have further members that aren't given here. A pair of members is compared in the methods that have both. The methods disagree on it if two put it in opposite orders, each by more than any stated margin, and it's otherwise too close to tell if one is within that margin. Signs are counted likewise. A percentage is null where the mean size is within the margin. Agreement between methods doesn't show that they're right.", "quantities": [{"quantity": "the mean energy of HX(g) → HX(surface, split or whole), in eV", "methods_and_checks": ["r²SCAN+rVV10, on the lowest structures that a search on learned potentials and DFT's relaxations found. A mean or a change counts from the starting surface. RPBE, rev-vdW-DF2 and HSE06 are single points on the r²SCAN+rVV10 structures and lattice, and of those only rev-vdW-DF2 has dispersion. The cell keeps the untreated lattice, so a modified layer can be strained. Energies have no zero-point, thermal or spin–orbit terms, and none is a barrier. These values haven't been checked against measurements."], "members": [{"member": "F", "note": "Back bonds broken in the cell: 17. Added atoms that lie beneath a neighbour, other than H on N, O or a halogen: 0. Atoms other than H, N, O, S and halogens that lie over 1.2 Å from the starting places that they best match: 3 Al (up to 5.6 Å). Still whole: 0 of the 14 HF. New bonds among the surface's own atoms: 11 Al–O. Formed, and still on the surface: 5 H₂O (4 bonded to an atom of the surface).", "r²SCAN+rVV10": -2.06, "RPBE": -1.51, "rev-vdW-DF2": -1.86, "HSE06": -1.78}, {"member": "Cl", "note": "Back bonds broken in the cell: 10. Added atoms that lie beneath a neighbour, other than H on N, O or a halogen: 4. Atoms other than H, N, O, S and halogens that lie over 1.2 Å from the starting places that they best match: 4 Al (up to 4.3 Å; 2 lifted by over 1.5 Å, and at most 4.1). Still whole: 1 of the 14 HCl. New bonds among the surface's own atoms: 4 Al–O.", "r²SCAN+rVV10": -1.28, "RPBE": -0.79, "rev-vdW-DF2": -1.16, "HSE06": -1.04}, {"member": "Br", "note": "Back bonds broken in the cell: 3. Added atoms that lie beneath a neighbour, other than H on N, O or a halogen: 2. Atoms other than H, N, O, S and halogens that lie over 1.2 Å from the starting places that they best match: 1 Al (up to 5.7 Å; 1 lifted by over 1.5 Å, and at most 4.4). Still whole: 5 of the 14 HBr.", "r²SCAN+rVV10": -1.2, "RPBE": -0.76, "rev-vdW-DF2": -1.09, "HSE06": -0.96}], "agreement": {"margin": 0.03, "all methods": {"on_each_member's_sign": {"agree": 3, "disagree": 0}, "on_each_pair's_order": {"agree": 2, "disagree": 0, "too_close_to_tell": 1}}, "RPBE against r²SCAN+rVV10": {"on_each_member's_sign": {"agree": 3, "disagree": 0}, "on_each_pair's_order": {"agree": 2, "disagree": 0, "too_close_to_tell": 1}, "mean_difference": 0.493, "mean_absolute_difference_as_percent_of_the_mean_size": 32.6, "mean_absolute_difference_in_changes_between_members_as_percent_of_their_mean_size": 12.8}, "rev-vdW-DF2 against r²SCAN+rVV10": {"on_each_member's_sign": {"agree": 3, "disagree": 0}, "on_each_pair's_order": {"agree": 3, "disagree": 0}, "mean_difference": 0.143, "mean_absolute_difference_as_percent_of_the_mean_size": 9.5, "mean_absolute_difference_in_changes_between_members_as_percent_of_their_mean_size": 10.5}, "HSE06 against r²SCAN+rVV10": {"on_each_member's_sign": {"agree": 3, "disagree": 0}, "on_each_pair's_order": {"agree": 3, "disagree": 0}, "mean_difference": 0.253, "mean_absolute_difference_as_percent_of_the_mean_size": 16.7, "mean_absolute_difference_in_changes_between_members_as_percent_of_their_mean_size": 4.7}}}, {"quantity": "the rise of the vacuum level over the slab's inside, in eV", "methods_and_checks": ["r²SCAN+rVV10, on the lowest structures that a search on learned potentials and DFT's relaxations found. A mean or a change counts from the starting surface. RPBE, rev-vdW-DF2 and HSE06 are single points on the r²SCAN+rVV10 structures and lattice, and of those only rev-vdW-DF2 has dispersion. The cell keeps the untreated lattice, so a modified layer can be strained. Energies have no zero-point, thermal or spin–orbit terms, and none is a barrier. These values haven't been checked against measurements. A rebuilt layer's shift of levels depends on the structure that its search ended in, which all the methods share. In 76 such layers a second search moved it by a mean 22% (0.24 eV) in r²SCAN+rVV10, and by up to 2 eV, with a change of sign. It moved 78 plain overlayers' shifts by a mean 4%, and seven of those by 0.05 to 0.5 eV."], "members": [{"member": "F", "r²SCAN+rVV10": 0.59, "RPBE": 0.6, "rev-vdW-DF2": 0.52, "HSE06": 0.69}, {"member": "Cl", "r²SCAN+rVV10": 2.02, "RPBE": 2.04, "rev-vdW-DF2": 1.87, "HSE06": 2.12}, {"member": "Br", "r²SCAN+rVV10": 2.6, "RPBE": 2.56, "rev-vdW-DF2": 2.39, "HSE06": 2.67}], "agreement": {"margin": 0.03, "all methods": {"on_each_member's_sign": {"agree": 3, "disagree": 0}, "on_each_pair's_order": {"agree": 3, "disagree": 0}}, "RPBE against r²SCAN+rVV10": {"on_each_member's_sign": {"agree": 3, "disagree": 0}, "on_each_pair's_order": {"agree": 3, "disagree": 0}, "mean_difference": -0.00333, "mean_absolute_difference_as_percent_of_the_mean_size": 1.3, "mean_absolute_difference_in_changes_between_members_as_percent_of_their_mean_size": 3.0}, "rev-vdW-DF2 against r²SCAN+rVV10": {"on_each_member's_sign": {"agree": 3, "disagree": 0}, "on_each_pair's_order": {"agree": 3, "disagree": 0}, "mean_difference": -0.143, "mean_absolute_difference_as_percent_of_the_mean_size": 8.3, "mean_absolute_difference_in_changes_between_members_as_percent_of_their_mean_size": 7.0}, "HSE06 against r²SCAN+rVV10": {"on_each_member's_sign": {"agree": 3, "disagree": 0}, "on_each_pair's_order": {"agree": 3, "disagree": 0}, "mean_difference": 0.09, "mean_absolute_difference_as_percent_of_the_mean_size": 5.2, "mean_absolute_difference_in_changes_between_members_as_percent_of_their_mean_size": 1.5}}}, {"quantity": "the energy to take off AlX₃(g), in eV", "methods_and_checks": ["r²SCAN+rVV10. Each value is one local removal from the lowest structure that a search found, with ligands from within 5 Å. What stays behind was only relaxed, so a value is an upper bound, and can jump by several eV between members with the atom that was within reach and how well its hole heals. All the methods share those structures, so their agreement doesn't make such a jump a trend in etching. None has been checked against a measurement. RPBE, rev-vdW-DF2 and HSE06 are single points on the r²SCAN+rVV10 structures and lattice, and of those only rev-vdW-DF2 has dispersion. The cell keeps the untreated lattice, so a modified layer can be strained. Energies have no zero-point, thermal or spin–orbit terms, and none is a barrier."], "members": [{"member": "F", "note": "Bonds cut: 3 Al–O and 2 Al–F. It had 3 of its 3 ligands already.", "r²SCAN+rVV10": 4.54, "RPBE": 2.51, "rev-vdW-DF2": 3.89, "HSE06": 3.63}, {"member": "Cl", "note": "Bonds cut: 1 Al–Cl. It had 3 of its 3 ligands already.", "r²SCAN+rVV10": 1.25, "RPBE": 0.13, "rev-vdW-DF2": 1.09, "HSE06": 0.64}, {"member": "Br", "note": "Bonds cut: 1 Al–Br. It had 3 of its 3 ligands already.", "r²SCAN+rVV10": 1.25, "RPBE": -0.18, "rev-vdW-DF2": 1.1, "HSE06": 0.44}], "agreement": {"margin": 0.03, "all methods": {"on_each_member's_sign": {"agree": 2, "disagree": 1}, "on_each_pair's_order": {"agree": 2, "disagree": 0, "too_close_to_tell": 1}}, "RPBE against r²SCAN+rVV10": {"on_each_member's_sign": {"agree": 2, "disagree": 1}, "on_each_pair's_order": {"agree": 2, "disagree": 0, "too_close_to_tell": 1}, "mean_difference": -1.53, "mean_absolute_difference_as_percent_of_the_mean_size": 65.1, "mean_absolute_difference_in_changes_between_members_as_percent_of_their_mean_size": 27.7}, "rev-vdW-DF2 against r²SCAN+rVV10": {"on_each_member's_sign": {"agree": 3, "disagree": 0}, "on_each_pair's_order": {"agree": 2, "disagree": 0, "too_close_to_tell": 1}, "mean_difference": -0.32, "mean_absolute_difference_as_percent_of_the_mean_size": 13.6, "mean_absolute_difference_in_changes_between_members_as_percent_of_their_mean_size": 15.2}, "HSE06 against r²SCAN+rVV10": {"on_each_member's_sign": {"agree": 3, "disagree": 0}, "on_each_pair's_order": {"agree": 2, "disagree": 0, "too_close_to_tell": 1}, "mean_difference": -0.777, "mean_absolute_difference_as_percent_of_the_mean_size": 33.1, "mean_absolute_difference_in_changes_between_members_as_percent_of_their_mean_size": 9.1}}}, {"quantity": "the energy to take off H₂O(g), in eV", "methods_and_checks": ["r²SCAN+rVV10. Each value is one local removal from the lowest structure that a search found, with ligands from within 5 Å. What stays behind was only relaxed, so a value is an upper bound, and can jump by several eV between members with the atom that was within reach and how well its hole heals. All the methods share those structures, so their agreement doesn't make such a jump a trend in etching. None has been checked against a measurement. RPBE, rev-vdW-DF2 and HSE06 are single points on the r²SCAN+rVV10 structures and lattice, and of those only rev-vdW-DF2 has dispersion. The cell keeps the untreated lattice, so a modified layer can be strained. Energies have no zero-point, thermal or spin–orbit terms, and none is a barrier."], "members": [{"member": "F", "note": "Bonds cut: none. It had 2 of its 2 ligands already.", "r²SCAN+rVV10": 0.87, "RPBE": 0.34, "rev-vdW-DF2": 0.8, "HSE06": 0.58}, {"member": "Cl", "note": "Bonds cut: 2 Al–O and 1 O–H. It had 1 of its 2 ligands, and took 1 from other atoms.", "r²SCAN+rVV10": 1.98, "RPBE": 1.03, "rev-vdW-DF2": 1.8, "HSE06": 1.53}, {"member": "Br", "note": "Bonds cut: 2 Al–O and 1 O–H. It had 1 of its 2 ligands, and took 1 from other atoms. With the rest in its lowest known form it would be 1.96 eV in r²SCAN+rVV10.", "r²SCAN+rVV10": 2.26, "RPBE": 1.47, "rev-vdW-DF2": 2.03, "HSE06": 1.97}], "agreement": {"margin": 0.03, "all methods": {"on_each_member's_sign": {"agree": 3, "disagree": 0}, "on_each_pair's_order": {"agree": 3, "disagree": 0}}, "RPBE against r²SCAN+rVV10": {"on_each_member's_sign": {"agree": 3, "disagree": 0}, "on_each_pair's_order": {"agree": 3, "disagree": 0}, "mean_difference": -0.757, "mean_absolute_difference_as_percent_of_the_mean_size": 44.4, "mean_absolute_difference_in_changes_between_members_as_percent_of_their_mean_size": 30.2}, "rev-vdW-DF2 against r²SCAN+rVV10": {"on_each_member's_sign": {"agree": 3, "disagree": 0}, "on_each_pair's_order": {"agree": 3, "disagree": 0}, "mean_difference": -0.16, "mean_absolute_difference_as_percent_of_the_mean_size": 9.4, "mean_absolute_difference_in_changes_between_members_as_percent_of_their_mean_size": 11.5}, "HSE06 against r²SCAN+rVV10": {"on_each_member's_sign": {"agree": 3, "disagree": 0}, "on_each_pair's_order": {"agree": 3, "disagree": 0}, "mean_difference": -0.343, "mean_absolute_difference_as_percent_of_the_mean_size": 20.2, "mean_absolute_difference_in_changes_between_members_as_percent_of_their_mean_size": 11.5}}}]}